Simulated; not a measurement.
{"series": "A film of polar (Pca2₁) ZrO₂ (001), 8 cation planes thick, at the polar bulk's lattice, between W(110) electrodes, polarised upwards, with one O moved from the film's outermost layer into the electrode", "what_changes": "the defect's depth, from the bottom", "about": "These values are gathered from the members' own records, and the series may have further members that aren't given here. A pair of members is compared in the methods that have both. The methods disagree on it if two put it in opposite orders, each by more than any stated margin, and it's otherwise too close to tell if one is within that margin. Signs are counted likewise. A percentage is null where the mean size is within the margin. Agreement between methods doesn't show that they're right.", "quantities": [{"quantity": "the energy to make the defect, in eV", "methods_and_checks": ["Each is a shorted, periodic stack at 0 K, relaxed in r²SCAN+rVV10 in VASP from one domain, with interfaces that the learned potential PET-MAD proposed. The other methods are single points on that structure. The electrodes are strained onto the film, by amounts and in cells that can differ between members. An alloy is one ordered arrangement. A stack with an electrode of pure Fe, Co or Ni has collinear spin, and any other has no spin, even if it's magnetic. A defect can trade electrons with the electrodes, and a charged one is then a sheet of charge, which can cost more than a dilute one would. Against measurements of which electrode takes more oxygen from Hf₀.₅Zr₀.₅O₂, three of four pairs are in the right order, which just misses our mark. TiN rightly comes before RuO₂, Mo and Pt, but W wrongly comes after Pt, by 0.3 eV (9%). Faces of nearly the same energy can have very different barriers, and the search can miss a lower one. Between HfO₂, Hf₀.₅Zr₀.₅O₂ and ZrO₂ on one electrode, beyond the usual shift between those films, 30% of the barriers differed by over 0.25 eV (14% of their mean), and the worst by 2.5 eV, which can reverse the change on switching. So such a difference may come from the face that was found, and not from the film or electrode."], "members": [{"member": "at the bottom face", "note": "There is one in 80 Å², and the emptied site is -1.4 Å above the bottom cation plane and the atom is -3.4 Å above the bottom cation plane.", "r²SCAN+rVV10": 2.75, "PBEsol": 2.52, "LDA": 2.39, "RPBE": 2.8}, {"member": "at the top face", "note": "There is one in 80 Å², and the emptied site is 18.1 Å above the bottom cation plane and the atom is 21.4 Å above the bottom cation plane.", "r²SCAN+rVV10": 3.17, "PBEsol": 2.87, "LDA": 2.69, "RPBE": 3.28}], "agreement": {"margin": 0.05, "all methods": {"on_each_member's_sign": {"agree": 2, "disagree": 0}, "on_each_pair's_order": {"agree": 1, "disagree": 0}}, "PBEsol against r²SCAN+rVV10": {"on_each_member's_sign": {"agree": 2, "disagree": 0}, "on_each_pair's_order": {"agree": 1, "disagree": 0}, "mean_difference": -0.265, "mean_absolute_difference_as_percent_of_the_mean_size": 9.0, "mean_absolute_difference_in_changes_between_members_as_percent_of_their_mean_size": 16.7}, "LDA against r²SCAN+rVV10": {"on_each_member's_sign": {"agree": 2, "disagree": 0}, "on_each_pair's_order": {"agree": 1, "disagree": 0}, "mean_difference": -0.42, "mean_absolute_difference_as_percent_of_the_mean_size": 14.2, "mean_absolute_difference_in_changes_between_members_as_percent_of_their_mean_size": 28.6}, "RPBE against r²SCAN+rVV10": {"on_each_member's_sign": {"agree": 2, "disagree": 0}, "on_each_pair's_order": {"agree": 1, "disagree": 0}, "mean_difference": 0.08, "mean_absolute_difference_as_percent_of_the_mean_size": 2.7, "mean_absolute_difference_in_changes_between_members_as_percent_of_their_mean_size": 14.3}}}]}